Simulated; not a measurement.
{"material": "I4₁md NbAs(001) on F-43m BAs(110)", "family": "metals on semiconductors and insulators", "design": {"substrate": "BAs", "film": "NbAs", "fit": 1}, "method": "One abrupt interface between two stoichiometric slabs in vacuum, at 0 K, with the film strained to the substrate. The bulk runs that line the slabs up are on that build too, but HSE06's edges are from an earlier one, and keep the places that they have there against the middle of r²SCAN+rVV10's gap. Indices are on the axes of each space group's standard setting. Each crystal was relaxed beforehand in r²SCAN+rVV10 in VASP. The learned potential PET-MAD ranked its faces and endings, and with D3 chose the arrangement, and but for magnetic metals and some other magnets set the film's thinning and inner displacements and each slab's far face, which DFT holds as they are. On earlier builds of our DFT code (PAW, 480 eV, dipole correction), r²SCAN+rVV10 first relaxed up to 6 Å on each side of the interface, and the same atoms of each slab alone, for up to three pairs of endings. The reported pair is the one that then had the highest work of separation less the cost of its two cuts, which is the potential's less what the bare slabs gain in DFT. The (001) of NbAs is cut with its metal outermost. Wherever its bare slab's outer plane isn't yet wholly of As, the method starts that slab again with its outer bilayer slid and turned over, so that each Nb lies over an atom of As in the next bilayer, and each As over one of Nb. The film is then joined to the substrate again. PET-MAD, with D3, tries 48 placings of the two relaxed slabs as rigid bodies, and r²SCAN+rVV10 relaxes the best. That cell ends 1.04 J/m² above the first, so the first is reported. In the reported joined cell, NbAs's outer plane is still wholly of Nb. The other bare slab is the search's own, and may not be its lowest. Band edges are those of the unstrained bulk crystals in HSE06, plus any spin–orbit shift, lined up by the atoms' potentials in each slab's middle, and followed to the interface along any field there. The spin–orbit shifts of BAs are from r²SCAN in VASP.", "check_against_measurements": {"summary": "The barriers were compared with published measurements on 249 pairs, whatever face was measured and with a pair's two barriers related by its measured gap, and were 0.45 eV off for electrons and 0.53 for holes (root mean square), with the largest misses on wide gaps. Their differences between two substrates under one metal beat predicting none, though for electrons only narrowly without the gaps of over 5 eV, but those between two metals on one substrate didn't: they were 0.44 eV off against 0.38, though 70% of those measured at 0.2 eV or more had the right sign. The works were compared with those of 62 pairs, mostly from liquid drops on ceramics or glass and then raised by 28% (the median by which the solid metals' calculated surface energies exceed their liquids' measured surface tensions), and were 0.76 J/m² too high on average, most of all on nitrides, SiC and diamond, and their differences were worse than predicting none (1.04 against 0.54 J/m²). The dipole is unchecked. Where two metals' barriers were calculated to differ by 0.65 eV or more, the measured difference was typically a third of that, so a ranking of metals is the calculation's, and may not hold in real contacts. The 25 electron barriers that were calculated at 0.6 eV or less, with 1.5 eV or more for holes, were 0.5 eV too low on average. About a fifth of the library was added after this comparison: most of its magnets, ordered alloys and semimetals, every crystal of over 24 atoms, and those with Pr, Nd or a noble gas. Eleven electron barriers with those metals, seven of them Cr's, were then 0.77 eV off, or 0.43 without Cr on BN, which was 2.2 eV too low. Three more were stopped unfinished.", "properties": {"electron barrier": {"bar": "missed, with an error in a change of substrate of 0.63 eV, against a bar of 0.40 and 1.31 for predicting no change", "least_change_taken_as_resolved": "0.65 eV"}, "hole barrier": {"bar": "missed, with an error in a change of substrate of 0.80 eV, against a bar of 0.40 and 1.71 for predicting no change", "least_change_taken_as_resolved": "0.8 eV"}}, "failed": {"a barrier's change between two metals on one substrate": "an error of 0.44 eV, against a bar of 0.40 and 0.38 for predicting no change", "work of separation": "an error in a change of 1.04 J/m², against a bar of 0.45 and 0.54 for predicting no change"}}, "known_limit": "Against measurements of liquid metals on crystals with a gap, this method's works of separation did worse than predicting no change. They are those of ideal, clean faces, and can be many times the measured ones, above all on diamond, SiC and nitrides. Our DFT code often warns that a k-mesh, which is shifted off Γ, lacks the crystal's symmetry. For 107 bulk crystals with that warning, the HSE06 gaps were within 0.1 eV of VASP's. Its effect on the slabs is untested.", "warnings": ["Nothing tests how far the two crystals would react in time, or whether this interface could be grown. Other faces, endings or oxygen contents can give very different values."], "caution": "Some of these results are doubtful; see the notes after them.", "substrate": {"formula": "BAs", "space_group": "F-43m", "lattice_lengths_A": [4.78, 4.78, 4.78], "face": "(110)", "cells_in_the_ending": 1, "outer_planes_before_relaxing": "BAs, BAs at 1.7 Å", "on_the_relaxed_bare_face": "each element's outermost atom lies at a depth of 0.0 Å for As and 0.5 Å for B", "hse06_gap_eV": 1.75, "r2scan_rvv10_gap_without_spin_orbit_coupling_eV": 1.34, "spin_orbit_coupling_included": true, "bare_ionisation_energy_eV": 5.45, "bare_electron_affinity_eV": 3.69}, "film": {"formula": "NbAs", "space_group": "I4_1md", "lattice_lengths_A": [3.454, 3.454, 11.718], "face": "(001)", "cells_in_the_ending": 1, "outer_planes_before_relaxing": "Nb, As at 1.0 Å, Nb at 2.9 Å", "on_the_relaxed_bare_face": "each element's outermost atom lies at a depth of 0.0 Å for As and 1.0 Å for Nb", "note": "The lattice lengths are the unstrained crystal's, and the bare levels the strained film's.", "bare_work_function_eV": 4.5}, "fit": "4 cells of NbAs(001) on 3 of BAs(110), with [1-10] along [001], in 48.5 Å² and 116 atoms; the film is strained by +3.8% and −2.1% in the plane and −0.5% along its normal", "values": {"electron_barrier_eV": 1.5, "hole_barrier_eV": 0.25, "work_of_separation_J_per_m2": 1.4, "shortest_distance_across_A": 2.16, "interface_dipole_eV": -0.69}, "standard_errors": {"electron_barrier_eV": 0.2, "hole_barrier_eV": 0.2, "interface_dipole_eV": 0.2}, "definitions": {"electron_barrier_eV": "The substrate's conduction edge less the Fermi level.", "hole_barrier_eV": "The Fermi level less the substrate's valence edge.", "work_of_separation_J_per_m2": "The energy to part the interface into two relaxed slabs, with the film still strained.", "shortest_distance_across_A": "The shortest distance between an atom of the substrate and one of the film.", "interface_dipole_eV": "How far joining raises the film's levels against the substrate's, from where a common vacuum level puts them.", "standard_errors": "Rough allowances for tied endings, a field in a slab, charge in r²SCAN's bands or a semimetal's gap on the k-mesh. They aren't statistical, and leave out the method's own error."}, "search": ["the learned potential PET-MAD, with D3's dispersion, relaxed 32 placings, and has a work of separation of 3.47 J/m² for this one, against its own bare slabs", "BAs ends, before relaxing and in one cell of its face, in BAs, BAs at 1.7 Å", "NbAs ends, before relaxing and in one cell of its face, in Nb, As at 1.0 Å, Nb at 2.9 Å"], "other_endings": [], "bonding": "shortest distance across 2.16 Å (Nb–B, the film's atom first); contacts within 1.17 times their covalent radii and 0.7 Å of both atoms' shortest: Nb–B 10.3 per nm² at 2.16–2.74 Å, Nb–As 10.3 per nm² at 2.40–2.80 Å", "structure": {"cell_A": [[0.0, 4.78, 0.0], [-10.141, 0.0, 0.0], [0.0, 0.0, 48.0]], "symbols": "B As B As B As B As B As B As B As B As B As B As B As B As B As B As B As B As B As B As B As B As B As B As B As B As B As B As B As B As B As B As B As B As B As B As B As B As B As B As B As B As B As B As As Nb As Nb As Nb As Nb As Nb As Nb As Nb As Nb As Nb As Nb As Nb As Nb As Nb As Nb As Nb As Nb", "substrate_atoms": 84, "positions_from_the_learned_potential_A": [[-5.07, 2.12, 7.63], [-6.76, 1.12, 7.1], [-6.76, 4.78, 8.92], [-5.07, 3.61, 8.94], [-5.07, 2.38, 10.64], [-6.76, 1.19, 10.63], [-6.76, 0.0, 12.32], [-5.07, 3.59, 12.32], [-5.07, 2.39, 14.01], [-6.76, 1.2, 14.01], [-6.76, 0.0, 15.7], [-5.07, 3.59, 15.7], [-5.07, 2.39, 17.39], [-6.76, 1.2, 17.39], [-6.76, 4.78, 19.08], [-5.07, 3.59, 19.08], [-5.07, 2.39, 20.77], [-6.76, 1.2, 20.77], [-6.76, 0.0, 22.46], [-5.07, 3.59, 22.46], [-5.07, 2.39, 24.15], [-6.76, 1.2, 24.15], [-6.76, 4.77, 25.83], [-5.07, 3.58, 25.83], [-5.08, 2.37, 27.49], [-6.76, 1.18, 27.54], [-6.74, 4.73, 29.17], [-4.96, 3.49, 29.23], [-1.69, 2.12, 7.63], [-3.38, 1.12, 7.1], [-3.38, 4.78, 8.92], [-1.69, 3.61, 8.94], [-1.69, 2.38, 10.64], [-3.38, 1.19, 10.63], [-3.38, 0.0, 12.32], [-1.69, 3.59, 12.32], [-1.69, 2.39, 14.01], [-3.38, 1.2, 14.01], [-3.38, 0.0, 15.7], [-1.69, 3.59, 15.7], [-1.69, 2.39, 17.39], [-3.38, 1.2, 17.39], [-3.38, 4.78, 19.08], [-1.69, 3.59, 19.08], [-1.69, 2.39, 20.77], [-3.38, 1.2, 20.77], [-3.38, 0.0, 22.46], [-1.69, 3.59, 22.46], [-1.69, 2.39, 24.15], [-3.38, 1.2, 24.15], [-3.38, 4.78, 25.84], [-1.69, 3.6, 25.8], [-1.69, 2.38, 27.45], [-3.39, 1.21, 27.54], [-3.39, 0.12, 29.29], [-1.7, 3.67, 28.99], [-8.45, 2.12, 7.63], [-0.0, 1.12, 7.1], [-0.0, 4.78, 8.92], [-8.45, 3.61, 8.94], [-8.45, 2.38, 10.64], [-10.14, 1.19, 10.63], [0.0, 0.0, 12.32], [-8.45, 3.59, 12.32], [-8.45, 2.39, 14.01], [0.0, 1.2, 14.01], [0.0, 0.0, 15.7], [-8.45, 3.59, 15.7], [-8.45, 2.39, 17.39], [0.0, 1.2, 17.39], [0.0, 4.78, 19.08], [-8.45, 3.59, 19.08], [-8.45, 2.39, 20.77], [0.0, 1.2, 20.77], [0.0, 0.0, 22.46], [-8.45, 3.59, 22.46], [-8.45, 2.39, 24.15], [0.0, 1.2, 24.15], [-10.14, 4.78, 25.84], [-8.45, 3.58, 25.83], [-8.44, 2.37, 27.5], [-10.14, 1.2, 27.55], [-0.0, 0.12, 29.3], [-8.56, 3.49, 29.24], [-2.96, 0.55, 40.9], [-2.96, 2.95, 39.97], [-1.69, 4.14, 37.98], [-4.23, 4.14, 37.01], [-2.96, 2.95, 35.08], [-2.96, 0.57, 34.11], [-1.72, 1.86, 32.16], [-4.21, 1.7, 31.17], [-8.03, 0.55, 40.9], [-8.03, 2.95, 39.97], [-6.76, 4.14, 37.98], [-9.3, 4.14, 37.01], [-8.02, 2.94, 35.07], [-8.02, 0.55, 34.12], [-6.75, 1.68, 32.13], [-9.33, 1.71, 31.23], [-5.5, 2.94, 40.9], [-5.49, 0.56, 39.97], [-4.22, 1.75, 37.98], [-6.76, 1.75, 37.01], [-5.5, 0.53, 35.07], [-5.49, 2.91, 34.12], [-4.21, 4.1, 32.19], [-6.79, 4.09, 31.24], [-0.43, 2.94, 40.9], [-0.42, 0.56, 39.97], [-9.3, 1.75, 37.98], [-1.69, 1.75, 37.01], [-0.42, 0.55, 35.07], [-0.43, 2.95, 34.14], [-9.29, 4.1, 32.22], [-1.63, 4.27, 31.29]], "relaxed_positions_A": [[-5.07, 2.12, 7.63], [-6.76, 1.12, 7.1], [-6.76, 4.78, 8.92], [-5.07, 3.61, 8.94], [-5.07, 2.38, 10.64], [-6.76, 1.19, 10.63], [-6.76, 0.0, 12.32], [-5.07, 3.59, 12.32], [-5.07, 2.39, 14.01], [-6.76, 1.2, 14.01], [-6.76, 0.0, 15.7], [-5.07, 3.59, 15.7], [-5.07, 2.39, 17.39], [-6.76, 1.2, 17.39], [-6.76, 4.78, 19.08], [-5.07, 3.59, 19.08], [-5.07, 2.39, 20.77], [-6.76, 1.2, 20.77], [-6.76, 0.0, 22.46], [-5.07, 3.59, 22.46], [-5.07, 2.39, 24.15], [-6.76, 1.2, 24.15], [-6.76, 4.78, 25.84], [-5.08, 3.59, 25.83], [-5.07, 2.38, 27.51], [-6.76, 1.18, 27.56], [-6.76, 4.76, 29.22], [-4.94, 3.49, 29.26], [-1.69, 2.12, 7.63], [-3.38, 1.12, 7.1], [-3.38, 4.78, 8.92], [-1.69, 3.61, 8.94], [-1.69, 2.38, 10.64], [-3.38, 1.19, 10.63], [-3.38, 0.0, 12.32], [-1.69, 3.59, 12.32], [-1.69, 2.39, 14.01], [-3.38, 1.2, 14.01], [-3.38, 0.0, 15.7], [-1.69, 3.59, 15.7], [-1.69, 2.39, 17.39], [-3.38, 1.2, 17.39], [-3.38, 4.78, 19.08], [-1.69, 3.59, 19.08], [-1.69, 2.39, 20.77], [-3.38, 1.2, 20.77], [-3.38, 0.0, 22.46], [-1.69, 3.59, 22.46], [-1.69, 2.39, 24.15], [-3.38, 1.2, 24.15], [-3.38, 4.78, 25.84], [-1.69, 3.59, 25.81], [-1.69, 2.37, 27.45], [-3.39, 1.2, 27.54], [-3.38, 0.14, 29.32], [-1.7, 3.64, 29.03], [-8.45, 2.12, 7.63], [-0.0, 1.12, 7.1], [-0.0, 4.78, 8.92], [-8.45, 3.61, 8.94], [-8.45, 2.38, 10.64], [-10.14, 1.19, 10.63], [0.0, 0.0, 12.32], [-8.45, 3.59, 12.32], [-8.45, 2.39, 14.01], [0.0, 1.2, 14.01], [0.0, 0.0, 15.7], [-8.45, 3.59, 15.7], [-8.45, 2.39, 17.39], [0.0, 1.2, 17.39], [0.0, 4.78, 19.08], [-8.45, 3.59, 19.08], [-8.45, 2.39, 20.77], [0.0, 1.2, 20.77], [0.0, 0.0, 22.46], [-8.45, 3.59, 22.46], [-8.45, 2.39, 24.15], [0.0, 1.2, 24.15], [-10.14, 4.78, 25.85], [-8.44, 3.58, 25.84], [-8.45, 2.38, 27.52], [-10.14, 1.2, 27.56], [0.0, 0.12, 29.33], [-8.57, 3.48, 29.26], [-2.96, 0.56, 40.98], [-2.95, 2.95, 40.05], [-1.69, 4.14, 38.06], [-4.22, 4.14, 37.09], [-2.96, 2.96, 35.16], [-2.95, 0.57, 34.18], [-1.7, 1.89, 32.21], [-4.23, 1.68, 31.2], [-8.03, 0.56, 40.98], [-8.02, 2.95, 40.05], [-6.76, 4.14, 38.06], [-9.29, 4.14, 37.09], [-8.02, 2.94, 35.15], [-8.02, 0.56, 34.2], [-6.76, 1.66, 32.19], [-9.32, 1.71, 31.3], [-5.49, 2.95, 40.98], [-5.49, 0.56, 40.05], [-4.22, 1.75, 38.06], [-6.76, 1.75, 37.09], [-5.48, 0.54, 35.14], [-5.49, 2.92, 34.18], [-4.2, 4.1, 32.24], [-6.77, 4.07, 31.27], [-0.42, 2.95, 40.98], [-0.42, 0.56, 40.05], [-9.29, 1.75, 38.06], [-1.69, 1.75, 37.09], [-0.42, 0.56, 35.15], [-0.43, 2.95, 34.21], [-9.28, 4.12, 32.27], [-1.62, 4.3, 31.33]], "largest_force_eV_per_A": 0.016}, "notes_on_the_results": {"warnings": ["Alone, the slab of BAs has states deep in its gap, as a face that isn't fully reconstructed does. Its bare levels, the dipole and the work may therefore be far from a real surface's, and so may the line-up where the crystals hardly bond.", "The Fermi level has reached r²SCAN's own valence band, whose carriers hold it back, so the barriers are less sure. The edges are read just behind the relaxed atoms.", "Alone, the slab of NbAs has rearranged, moving an atom of Nb by 2.1 Å. Its bare levels are that slab's, and the work is measured against it.", "The new slab is one more start, and not a search of the face's reconstructions, and the second joined cell is one more placing. A lower joined cell would have a higher work, and could have another line-up and dipole. The comparison with measurements had each search's own bare slabs and joined cell, so it doesn't test a work that is found this way."]}, "run_times": ["structure search with the learned potential PET-MAD and D3 (116 atoms): 190 s on 16 vCPUs (AMD EPYC).", "r²SCAN+rVV10 potentials and edges of a bulk crystal in our DFT code (2 atoms): 4 s on 16 vCPUs (AMD EPYC).", "HSE06 band edges of a bulk crystal in our DFT code (2 atoms): 8 s on 16 vCPUs (Intel Xeon).", "r²SCAN+rVV10 relaxation of a slab in our DFT code, 3 runs (32 to 116 atoms): 70 to 214 s each on 16 vCPUs (AMD EPYC, Intel Xeon).", "r²SCAN+rVV10 single point of a slab in our DFT code, 3 runs (32 to 116 atoms): 40 to 230 s each on 16 vCPUs (AMD EPYC, Intel Xeon).", "r²SCAN+rVV10 single point of a slab in our DFT code, 2 runs (116 atoms): 186 to 278 s each on 16 vCPUs (Intel Xeon).", "r²SCAN+rVV10 single point of a slab in our DFT code, 3 runs (32 to 84 atoms): 34 to 102 s each on 8 vCPUs (AMD EPYC, Intel Xeon).", "potentials and band edges of a bulk crystal in our DFT code, in r²SCAN+rVV10 (2 atoms): 15 s on 16 vCPUs (Intel Xeon).", "r²SCAN+rVV10 relaxation of a slab in our DFT code (32 atoms): 35 s on 8 vCPUs (AMD EPYC).", "search of a film's placings with the learned potential PET-MAD and D3 (116 atoms): 40 s on 16 vCPUs (Intel Xeon).", "r²SCAN+rVV10 relaxation of a slab in our DFT code (116 atoms): 145 s on 16 vCPUs (AMD EPYC).", "HSE06 band edges of BAs, at listed points and over the zone, in our DFT code (2 atoms): 9 s on 16 vCPUs (AMD EPYC)."]}